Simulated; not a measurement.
{"formula": "La5Ni6Ga11", "space_group": "Cmmm", "property": "plasma frequency and Fermi velocity", "method": {"name": "r²SCAN", "program": "The DFT code and BoltzTraP2 26.3.1", "known_error": "In our tests on 28 metals, its plasma frequencies missed the measured ones by 13% in the median and were mostly too high, most of all in the magnets Fe and FeSn, at 1.7 and 2.6 times the measured."}, "notes": ["BoltzTraP2 interpolated the bands from 1615 irreducible k-points. The sums over the Fermi surface are at 300 K, without spin–orbit coupling. The plasma frequency is Drude's, unscreened. All electrons are taken to have one mean free path λ, which isn't calculated. Correlations that make electrons heavier are left out."], "values": {"plasma_frequency_eV": 2.27, "rms_fermi_velocity_1e5_m_per_s": 3.16, "resistivity_times_mean_free_path_1e-16_ohm_m2": 33.8, "lowest_plasma_frequency_eV": 1.33, "highest_plasma_frequency_eV": 3.19, "resistivity_times_mean_free_path_along_best_axis_1e-16_ohm_m2": 19.8, "resistivity_times_mean_free_path_along_worst_axis_1e-16_ohm_m2": 73.4}, "structure": {"cell": {"a": 13.653, "b": 14.04, "c": 4.199}, "sites": [["La", "2a", 0, 0, 0], ["La", "8q", 0.144, 0.3292, 0.5], ["Ni", "4i", 0, 0.4129, 0], ["Ni", "8q", 0.0894, 0.1385, 0.5], ["Ga", "2c", 0.5, 0, 0.5], ["Ga", "4g", 0.3287, 0, 0], ["Ga", "4h", 0.1967, 0, 0.5], ["Ga", "4i", 0, 0.2243, 0], ["Ga", "8p", 0.1853, 0.1484, 0]], "relaxed_in": "r²SCAN", "starting_structure": "a guess, made by putting other elements into another crystal's structure, and relaxing or resizing it with learned potentials"}, "ground_state": {"method": "r²SCAN", "program": "dft", "energy_above_hull_meV_per_atom": 51, "magnetic_order": "none"}, "notes_on_the_results": {"notes": ["The plasma frequency is 3.19 eV along c, 1.87 along b and 1.33 along a, with a root mean square of 2.27. On their own k-mesh, these sums have 0.36 states per eV and atom at the Fermi level.", "The resistivity times λ is 19.8 × 10⁻¹⁶ Ω m² along c, 40.5 along b and 73.4 along a, with a harmonic mean of 33.8."]}, "run_times": {"this_property": ["r²SCAN single point with band energies, 10 runs (22 atoms, 108 k-points): from 31 s (bands at 46 k-points) to 6.0 min (bands at 320 k-points) on 16 vCPUs, summing to 22 min.", "BoltzTraP2, band interpolation and Boltzmann transport, 5 runs (22 atoms, 10 bands): from 2 s (46 irreducible k-points) to 14 s (1,615 irreducible k-points) on 4 vCPUs (AMD EPYC), summing to 25 s.", "Together these used 6.0 vCPU-hours."]}}